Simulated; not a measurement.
{"formula": "Ba2AuSn2", "space_group": "C2/m", "property": "orbital make-up of the electronic states", "method": {"name": "r²SCAN, with Löwdin's projections of the states", "program": "our DFT code", "known_error": "In our tests on 61 crystals, our DFT code and VASP agreed within 0.05 eV on a centre and 1 point on a share nine times in ten, but another choice of orbitals often changes a share by 10 to 60% of itself, and typically moves a centre by 0.1 eV, or by 0.3 for an early metal's d and 0.7 for a metal's p."}, "notes": ["Our DFT code projects the states on free atoms' orbitals, made orthogonal by Löwdin's method, and our own script averages over energy, so counts and shares are approximate.", "A shell's centre is the mean energy of the middle 80% of its filled states, over all its element's atoms, and its marks are the means around their 10% and 90% points. Its count includes its share of the bonds, so a formally empty shell has one too.", "Energies are from the Fermi level, and states are counted down to −12 eV, or −17 for Ba 5p, Sn 5s and Sn 5p. A shell may have gaps between its marks, so its centre is a mean and needn't be a level. Weight in a distant band can pull a mark far out, and the centre too.", "Densities of states are of both spins, and are converged to about 5%, except beside narrow peaks and in dips. Those at the Fermi level are averaged over about 0.1 eV, so beside a steep edge they take in its tail.", "The rest of the states lies in shells that aren't named, such as most elements' outer s, or in no orbital, as between the atoms. Most metals' empty p shells aren't projected on, so their neighbours' counts and shares take in part of that weight.", "The empty d shell of Ba is projected on for the shares, and not for the counts.", "The d shell of Ba is wide enough to take in part of the neighbours' states, so its weight at the Fermi level can be too high.", "These states are calculated without spin–orbit coupling, which would split Au 5d, Ba 5p and Sn 5p."], "caution": "The crystal's structure or ground state is in some doubt; see the notes after the results.", "structure": {"cell": {"a": 12.777, "b": 4.859, "c": 13.28, "beta": 122.31}, "sites": [["Ba", "4i", 0.0613, 0, 0.3511], ["Ba", "4i", 0.2035, 0, 0.105], ["Au", "4i", 0.25, 0, 0.6898], ["Sn", "4i", 0.3705, 0, 0.4163], ["Sn", "4i", 0.5003, 0, 0.1123]], "relaxed_in": "r²SCAN", "starting_structure": "a guess, made by putting other elements into a known structure and scaling its cell"}, "values": {"filled_shells": {"Ba 5p": {"electrons_per_atom": 6.0, "centre_eV": -13.82, "lower_mark_eV": -14.0, "upper_mark_eV": -13.6}, "Au 5d": {"electrons_per_atom": 9.7, "centre_eV": -4.36, "lower_mark_eV": -4.9, "upper_mark_eV": -3.8}, "Sn 5s": {"electrons_per_atom": 1.6, "centre_eV": -6.93, "lower_mark_eV": -8.4, "upper_mark_eV": -3.1}, "Sn 5p": {"electrons_per_atom": 3.6, "centre_eV": -1.65, "lower_mark_eV": -5.4, "upper_mark_eV": -0.3}}, "states_at_the_fermi_level_per_eV_per_atom": 0.65, "mean_states_per_eV_per_atom_in_ranges_from_the_fermi_level": {"−1.5 to 0 eV": 0.74, "−0.3 to 0 eV": 0.66, "0 to 0.3 eV": 0.41, "0 to 1.5 eV": 0.53}, "shares_at_the_fermi_level_percent": {"Sn 5p": 54, "Ba 5d": 34, "Au 5d": 4, "Sn 5s": 1, "the rest": 7}, "states_at_the_fermi_level_per_eV_per_atom_of_its_element": {"Ba 5d": 0.55, "Au 5d": 0.12, "Sn 5s": 0.012, "Sn 5p": 0.89}}, "ground_state": {"method": "r²SCAN", "program": "our DFT code", "energy_above_hull_meV_per_atom": 36, "magnetic_order": "none"}, "notes_on_the_results": {"notes": ["Within 1.5 eV of the Fermi level the density of states, per eV and atom and averaged over about 0.1 eV, is highest (1.13) at +1.15 eV. It stays above half of that from +0.83 to +1.38 eV. Within 1.5 eV of the Fermi level it is lowest (0.15) at +0.50 eV.", "The remaining notes are on the crystal's structure and ground state.", "The crystal's relaxation moved far from the starting structure."]}, "run_times": {"this_property": ["Our DFT code, r²SCAN single point with density of states, 2 runs (10 atoms, 8×8×8 k-mesh, 15×15×15 k-mesh for the density of states): 88 s to 5.1 min each on 16 vCPUs.", "Of these, the runs added for the analysis of the shells (methods run: r²SCAN) used 82 vCPU-minutes.", "Of these, the runs added for the analysis of the Fermi level (methods run: r²SCAN) used 23 vCPU-minutes.", "A calculation may also rest on runs that weren't added for it."]}}